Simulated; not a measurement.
{"formula": "YPtSi2", "space_group": "Immm", "property": "orbital make-up of the electronic states", "method": {"name": "r²SCAN, with Löwdin's projections of the states", "program": "our DFT code", "known_error": "In our tests on 61 crystals, our DFT code and VASP agreed within 0.05 eV on a centre and 1 point on a share nine times in ten, but another choice of orbitals often changes a share by 10 to 60% of itself, and typically moves a centre by 0.1 eV, or by 0.3 for an early metal's d and 0.7 for a metal's p."}, "notes": ["Our DFT code projects the states on free atoms' orbitals, made orthogonal by Löwdin's method, and our own script averages over energy, so counts and shares are approximate.", "A shell's centre is the mean energy of the middle 80% of its filled states, over all its element's atoms, and its marks are the means around their 10% and 90% points. Its count includes its share of the bonds, so a formally empty shell has one too.", "Energies are from the Fermi level, and states are counted down to −12 eV, or −17 for Y 4d and Si 3p. A shell may have gaps between its marks, so its centre is a mean and needn't be a level. Weight in a distant band can pull a mark far out, and the centre too.", "Densities of states are of both spins, and are converged to about 5%, except beside narrow peaks and in dips. Those at the Fermi level are averaged over about 0.1 eV, so beside a steep edge they take in its tail.", "The rest of the states lies in shells that aren't named, such as most elements' outer s, or in no orbital, as between the atoms. Most metals' empty p shells aren't projected on, so their neighbours' counts and shares take in part of that weight.", "The d shell of Y is wide enough to take in part of the neighbours' states, so its weight in the filled states and at the Fermi level can be too high.", "These states are calculated without spin–orbit coupling, which would split Pt 5d."], "structure": {"cell": {"a": 4.235, "b": 8.465, "c": 16.048}, "sites": [["Y", "4g", 0, 0.2413, 0], ["Y", "4i", 0, 0, 0.2007], ["Pt", "8l", 0, 0.2456, 0.3514], ["Si", "4i", 0, 0, 0.4283], ["Si", "4j", 0.5, 0, 0.0724], ["Si", "8l", 0, 0.3507, 0.2016]], "relaxed_in": "r²SCAN", "starting_structure": "a guess, made by putting other elements into another crystal's structure, and relaxing or resizing it with learned potentials"}, "values": {"filled_shells": {"Y 4d": {"electrons_per_atom": 2.2, "centre_eV": -3.12, "lower_mark_eV": -8.5, "upper_mark_eV": -0.6}, "Pt 5d": {"electrons_per_atom": 8.9, "centre_eV": -4.77, "lower_mark_eV": -6.6, "upper_mark_eV": -2.6}, "Si 3p": {"electrons_per_atom": 2.9, "centre_eV": -3.85, "lower_mark_eV": -7.6, "upper_mark_eV": -1.1}}, "states_at_the_fermi_level_per_eV_per_atom": 0.22, "mean_states_per_eV_per_atom_in_ranges_from_the_fermi_level": {"−1.5 to 0 eV": 0.37, "−0.3 to 0 eV": 0.25, "0 to 0.3 eV": 0.25, "0 to 1.5 eV": 0.26}, "shares_at_the_fermi_level_percent": {"Y 4d": 38, "Si 3p": 35, "Pt 5d": 11, "the rest": 15}, "states_at_the_fermi_level_per_eV_per_atom_of_its_element": {"Y 4d": 0.33, "Pt 5d": 0.1, "Si 3p": 0.15}}, "ground_state": {"method": "r²SCAN", "program": "our DFT code", "energy_above_hull_meV_per_atom": 2, "magnetic_order": "none"}, "notes_on_the_results": {"notes": ["Within 1.5 eV of the Fermi level the density of states, per eV and atom and averaged over about 0.1 eV, is highest (0.58) at −1.40 eV. Within 1.5 eV of the Fermi level it is lowest (0.20) at +0.55 eV."]}, "run_times": {"this_property": ["Our DFT code, r²SCAN single point with density of states (16 atoms, 9×9×9 k-mesh, 16×16×16 k-mesh for the density of states): 97 s on 16 vCPUs (AMD EPYC)."]}}